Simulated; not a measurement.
{"property": "energy of a planar fault", "host": "BN", "host_structure": "zinc-blende", "fault": "antiphase boundary on (1 1 0)", "condition": "10×10²⁰ free holes per cm³", "series": ["The antiphase boundary on (1 1 0) in zinc-blende BN, by free carriers"], "definition": "The energy is the excess over the perfect crystal, for each unit of the fault's area. The two elements change places across the boundary, so that as built like atoms bond, as many of each. As it relaxed, its two sides moved 0.3 Å sideways from the ideal structure's. The carriers have a uniform background of opposite charge in place of dopants, in the neutral crystal's lattice. The smearing weakens their binding, and a deep level can draw only on the carriers of this short cell.", "method": "r²SCAN, with plane waves and PAW, in a periodic cell of 92 atoms with no vacuum, and two boundaries in its 59 Å. Its structure was searched for in the unstrained neutral crystal. The learned potential PET-MAD relaxed 4 shaken starts, and 4 in cells doubled in the plane. r²SCAN relaxed the ideal structure, the potential's lowest and a shake of the best, with the atoms and the cell's third vector free. No atom was added or removed. The best was then shaken and relaxed again with the free carriers, so a quite different form that this favours would be missed. The plane waves faded out smoothly about a cutoff of 510 eV, with Gaussian smearing of 0.1 eV, and energies are taken to zero width. It was relaxed on 20×14×1 k-points, and its energy is on 40×28×2. The DFT code's search for lower electronic states ran on each final structure, on the coarser mesh, and included magnetic ones. HSE06, PBEsol and LDA repeated it as single points on r²SCAN's structures, at 480, 480 and 480 eV. The structures were scaled by 0.999 for PBEsol and 0.992 for LDA, which brings the pure host to that functional's own volume. HSE06 took the coarser mesh, and its energies add r²SCAN's change from that to the finer one. There is no spin–orbit coupling, and no vibration or temperature. Neighbours are listed out to 1.91 Å, or to 1.22 times the nearest one's distance if that is more.", "known_errors": "Boundaries of this sort haven't been checked against measurements. Cells half as long again moved 14 faults' energies by 1.2 mJ/m² (0.5%) on average, and at most by 9 (2.5%). A search with about three times the starts changed none of 19 boundaries drawn at random. The effect of strain or of carriers hasn't been checked against measurements.", "fault_energy_mJ_per_m2": {"r2SCAN": 5772, "HSE06": 5660, "PBEsol": 5448, "LDA": 5598}, "agreement": "The methods agree on the sign. They span 324, or 6% of their mean size.", "at_the_fault_r2SCAN": {"energy_for_each_cell_of_the_plane_meV": 3319.2, "area_of_that_cell_ang2": 9.21, "on_the_coarser_mesh_mJ_per_m2": 5773, "expansion_along_the_normal_ang": 0.064, "nearest_inequivalent_atoms": [{"element": "B", "height_ang": -4.51, "neighbours_ang": "1 N at 1.550, 2 N at 1.561, 1 N at 1.591", "bader_charge_e": 2.26}, {"element": "N", "height_ang": -4.5, "neighbours_ang": "1 B at 1.546, 2 B at 1.561, 1 B at 1.578", "bader_charge_e": -2.26}, {"element": "B", "height_ang": -3.24, "neighbours_ang": "1 N at 1.546, 2 N at 1.560, 1 N at 1.573", "bader_charge_e": 2.27}, {"element": "N", "height_ang": -3.21, "neighbours_ang": "1 B at 1.552, 2 B at 1.560, 1 B at 1.591", "bader_charge_e": -2.25}, {"element": "N", "height_ang": -1.96, "neighbours_ang": "1 B at 1.539, 2 B at 1.554, 1 B at 1.573", "bader_charge_e": -2.25}, {"element": "B", "height_ang": -1.95, "neighbours_ang": "3 N at 1.553, 1 N at 1.611", "bader_charge_e": 2.26}, {"element": "B", "height_ang": -0.68, "neighbours_ang": "1 N at 1.539, 2 N at 1.570, 1 B at 1.700", "bader_charge_e": 1.57}, {"element": "N", "height_ang": -0.65, "neighbours_ang": "1 N at 1.510, 2 B at 1.570, 1 B at 1.611", "bader_charge_e": -1.5}]}, "perfect_crystal_r2SCAN": {"space_group": "F-43m (216)", "unstrained_cell_to_which_the_indices_refer": {"a_ang": 3.61, "b_ang": 3.61, "c_ang": 3.61, "alpha": 90.0, "beta": 90.0, "gamma": 90.0}, "bulk_modulus_at_fixed_shape_and_sites_GPa": 391, "unstrained_gap_eV": 5.0, "atoms": [{"element": "B", "neighbours_ang": "4 N at 1.563", "bader_charge_e": 2.26}, {"element": "N", "neighbours_ang": "4 B at 1.563", "bader_charge_e": -2.25}]}, "structure_r2SCAN": {"space_group": "Pmma (51)", "cell_ang": [[2.552, 0.0, 0.0], [0.0, 3.61, 0.0], [0.0, 0.0, 58.833]], "atoms_ang": ["B 1.276 1.937 0.574", "N 0.000 2.841 0.576", "B 0.000 0.132 1.849", "N 1.276 1.035 1.853", "B 1.276 1.936 3.124", "N 0.000 2.838 3.129", "B 0.000 0.130 4.399", "N 1.276 1.031 4.406", "B 1.276 1.932 5.673", "N 0.000 2.833 5.683", "B 0.000 0.124 6.948", "N 1.276 1.025 6.959", "B 1.276 1.925 8.221", "N 0.000 2.825 8.239", "B 0.000 0.117 9.499", "N 1.276 1.016 9.511", "B 1.276 1.916 10.769", "N 0.000 2.813 10.801", "B 0.000 0.120 12.054", "N 1.276 1.006 12.052", "B 1.276 1.865 13.329", "N 0.000 2.780 13.354", "N 0.000 -0.073 14.661", "B 1.276 0.842 14.686", "N 1.276 1.701 15.964", "B 0.000 2.587 15.962", "N 0.000 -0.106 17.215", "B 1.276 0.791 17.247", "N 1.276 1.691 18.504", "B 0.000 2.590 18.517", "N 0.000 -0.118 19.777", "B 1.276 0.782 19.794", "N 1.276 1.682 21.056", "B 0.000 2.583 21.068", "N 0.000 -0.126 22.333", "B 1.276 0.775 22.343", "N 1.276 1.676 23.610", "B 0.000 2.577 23.617", "N 0.000 -0.131 24.886", "B 1.276 0.771 24.892", "N 1.276 1.672 26.163", "B 0.000 2.575 26.166", "N 0.000 -0.134 27.440", "B 1.276 0.770 27.441", "N 1.276 1.671 28.716", "B 0.000 2.574 28.716", "N 0.000 -0.134 29.993", "B 1.276 0.770 29.991", "N 1.276 1.672 31.269", "B 0.000 2.575 31.266", "N 0.000 -0.131 32.546", "B 1.276 0.771 32.541", "N 1.276 1.676 33.823", "B 0.000 2.577 33.815", "N 0.000 -0.126 35.100", "B 1.276 0.775 35.090", "N 1.276 1.682 36.376", "B 0.000 2.583 36.365", "N 0.000 -0.118 37.655", "B 1.276 0.782 37.638", "N 1.276 1.691 38.928", "B 0.000 2.590 38.916", "N 0.000 -0.106 40.218", "B 1.276 0.791 40.185", "N 1.276 1.701 41.469", "B 0.000 2.587 41.470", "N 0.000 -0.073 42.771", "B 1.276 0.842 42.746", "B 1.276 1.865 44.103", "N 0.000 2.780 44.078", "B 0.000 0.120 45.379", "N 1.276 1.006 45.380", "B 1.276 1.916 46.664", "N 0.000 2.813 46.631", "B 0.000 0.117 47.934", "N 1.276 1.016 47.921", "B 1.276 1.925 49.211", "N 0.000 2.825 49.194", "B 0.000 0.124 50.484", "N 1.276 1.025 50.473", "B 1.276 1.932 51.760", "N 0.000 2.833 51.749", "B 0.000 0.130 53.034", "N 1.276 1.031 53.026", "B 1.276 1.936 54.308", "N 0.000 2.838 54.303", "B 0.000 0.132 55.583", "N 1.276 1.035 55.580", "B 1.276 1.937 56.858", "N 0.000 2.841 56.856", "B 0.000 0.133 58.133", "N 1.276 1.036 58.133"]}, "notes_on_the_results": {"doubts": ["In HSE06 the DFT code warned of excitonic_instability. That is a numerical caution on a cell with little or no gap, and not a finding."]}, "run_times": ["r²SCAN relaxation of the perfect crystal, in the DFT code (2 atoms): 6 s on 8 vCPUs (AMD EPYC).", "a search of a boundary's structures on the learned potential PET-MAD (92 atoms): 95 s on 16 vCPUs (AMD EPYC).", "r²SCAN relaxation of a fault, with single points of it and of the perfect crystal, in the DFT code (92 atoms): 1,426 s on 16 vCPUs (AMD EPYC).", "r²SCAN relaxation of a fault under its strain or carriers, with single points of it and of the perfect crystal, in the DFT code, in which at least one calculation stopped for want of memory (92 atoms): 6,232 s on 16 vCPUs (Intel Xeon).", "HSE06 single points on r²SCAN's structures, in the DFT code (92 atoms): 3,520 s on 32 vCPUs (Intel Xeon).", "PBEsol search for the perfect crystal's volume, in the DFT code (2 atoms): 4 s on 8 vCPUs (AMD EPYC).", "PBEsol single points on r²SCAN's structures, in the DFT code (92 atoms): 95 s on 32 vCPUs (AMD EPYC).", "PBEsol single points on r²SCAN's structures, in the DFT code (92 atoms): 993 s on 16 vCPUs (Intel Xeon).", "LDA search for the perfect crystal's volume, in the DFT code (2 atoms): 3 s on 8 vCPUs (AMD EPYC).", "LDA single points on r²SCAN's structures, in the DFT code (92 atoms): 93 s on 32 vCPUs (AMD EPYC).", "LDA single points on r²SCAN's structures, in the DFT code (92 atoms): 1,152 s on 16 vCPUs (Intel Xeon)."]}